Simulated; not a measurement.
{"formula": "Gd6RuCl10", "space_group": "P-1", "property": "effective masses", "method": {"name": "r²SCAN+rVV10 without spin–orbit coupling or phonons, as the bare bands' conductivity masses, averaged over each edge's carriers at 300 K", "program": "The DFT code and BoltzTraP2 26.3.1"}, "notes": ["A carrier's mass is the harmonic mean over directions.", "The distance to the next band is the least at one k-point, among the states within 0.1 eV of the edge.", "Spin–orbit coupling on its heavy atoms can change the masses markedly.", "The moments are held in their order, which a real crystal may have lost at 300 K. Another order, even of nearly the same energy, can halve or double a heavy mass.", "Values are capped at 50 mₑ. A heavier mass is only rough, and the interpolation's noise can make it far too light.", "The remaining notes are on the crystal's structure and ground state.", "Without a U, the gap in r²SCAN+rVV10 of a compound with moments on an open d shell can be several times too narrow.", "r²SCAN+rVV10 can choose the wrong magnetic order, or give one to a crystal that really has none."], "caution": "Some of these results are doubtful; see the notes after them.", "structure": {"cell": {"a": 7.119, "b": 8.821, "c": 8.771, "alpha": 110.85, "beta": 97.15, "gamma": 107.79}, "sites": [["Gd", "2i", 0.0168, 0.6829, 0.889], ["Gd", "2i", 0.1357, 0.0492, 0.7503], ["Gd", "2i", 0.3899, 0.1577, 0.2052], ["Ru", "1a", 0, 0, 0], ["Cl", "2i", 0.0993, 0.3727, 0.8362], ["Cl", "2i", 0.1852, 0.7276, 0.6297], ["Cl", "2i", 0.2585, 0.0763, 0.4587], ["Cl", "2i", 0.3819, 0.4794, 0.2892], ["Cl", "2i", 0.4447, 0.8238, 0.0756]], "relaxed_in": "r²SCAN+rVV10", "starting_structure": "a guess, made by putting other elements into another crystal's structure, and relaxing or resizing it with learned potentials"}, "values": {"electron_mass_mₑ": 16, "electron_masses_by_direction_mₑ": {"at 18° from [10−1]": 11, "at 12° from [1−11]": 16, "at 11° from [111]": 32}, "electron_density_of_states_mass_mₑ": 8.9, "effective_density_of_conduction_states_at_300_K_per_cm3": 6.6e+20, "distance_to_the_next_conduction_band_of_its_spin_eV": 0.0, "hole_mass_mₑ": 14, "hole_masses_by_direction_mₑ": {"at 4° from [1−10]": 5.6, "at 10° from [11−1]": 48, "at 6° from [111]": "over 50"}, "hole_density_of_states_mass_mₑ": 9.5, "effective_density_of_valence_states_at_300_K_per_cm3": 7.3e+20, "distance_to_the_next_valence_band_of_its_spin_eV": 0.61}, "ground_state": {"method": "r²SCAN+rVV10", "program": "dft", "energy_above_hull_meV_per_atom": 0, "magnetic_order": "antiferromagnetic"}, "notes_on_the_results": {"notes": ["Holes: 5.61 mₑ at 4° from [1−10], 48.4 at 10° from [11−1] and 120 at 6° from [111], with a harmonic mean of 14.5. Their density-of-states mass, with all bands and valleys, is 9.45 mₑ. At the edge's own wavevector, the next band of its spin lies 0.67 eV lower. Among the states within 0.1 eV of the edge, that vertical distance falls to about 0.61 eV.", "The gap of these bands, 0.28 eV, is well under HSE06's, 0.70, so their edges may be other states than the real ones, or have other shapes.", "The magnetic cell is twice as large as the crystal's primitive cell. That folds the bands, so the next band can be the same one, brought from another wavevector.", "The remaining notes are on the crystal's structure and ground state.", "The ground state leaves out spin–orbit coupling, which is strong on Ru, and can change or remove the moments, and with them the order and any gap."], "on_the_method": {"known_error": "We have no test on magnets or on bands as narrow as its electrons' and holes', whose masses depend strongly on the functional, and whose real carriers often hop as small polarons."}}, "run_times": {"this_property": ["r²SCAN+rVV10 single point with band energies, 4 runs (34 atoms, 60 k-points, spin-polarised): from 1.9 min (bands at 36 k-points) to 9.6 min (bands at 320 k-points) on 16 vCPUs, summing to 19 min.", "BoltzTraP2, band interpolation and Boltzmann transport (34 atoms, 38 bands, 237 irreducible k-points): 5 s on 4 vCPUs (Intel Xeon).", "Together these used 5.1 vCPU-hours."]}}